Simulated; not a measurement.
{"series": "Thermal ALD from Ti(C6H6)2 and Al(CH3CH(CH2)CH3)3", "what_changes": "the film or its face", "about": "These values are gathered from the members' own records, and the series may have further members that aren't given here. A pair of members is compared in the methods that have both. The methods disagree on it if two put it in opposite orders, each by more than any stated margin, and it's otherwise too close to tell if one is within that margin. Signs are counted likewise. A percentage is null where the mean size is within the margin. Agreement between methods doesn't show that they're right.", "quantities": [{"quantity": "the lowest temperature at which one dose of the precursor by itself leaves a C atom a nm² in broken ligands, in K", "methods_and_checks": ["Our own mean-field simulations of thermal ALD on one face of the film, every 25 °C from 50 to 650 °C, with rate constants from plane-wave DFT: rev-vdW-DF2's structures and vibrations, and each functional's single points. Doses are 10 Pa of the precursor for 2 s and 100 Pa of each co-reactant for 10 s. optB88-vdW is close kin to rev-vdW-DF2, and RPBE has no dispersion, which can give a molecule a false barrier to landing. The model has only the film's own surface and buries free carbon only where a quantity says so, so it can miss the decomposition that ends a real window. It assumes that by-products never return, so that an uphill cycle can run, that a dose of Si or B limits itself, and that just one layer of a compound film can react in a cycle, and mixes freely. It also assumes that H and a co-reactant's own species don't crowd the precursor's, though in DFT's layers they do. Many windows rest on that, so a note gives rev-vdW-DF2's value with shared crowding where it differs. Each cycle has its own list of steps, whose choice can change a carbon-bearing precursor's growth hundreds of times, and decide whether there is any. A full layer can jam, since a step's products need their whole size in it, which can give a false lack of growth. Growth can be very sensitive to those sizes: making one residue 7% smaller cut one cycle's a hundredfold, and giving fragments that differ only in H their own sizes, in place of one, moved some onsets by over 200 K, in several functionals alike. Growth counts as the film's where it's near its composition, the precursor doesn't go on depositing with its residues, and no one foreign solid stays favoured, with over one atom a nm² of its foreign elements on the face, through all the doses (in unlimited growth, the precursor's) of the last cycle, or of most of the last ones where they swing. One usually is after some dose, so a real film may be impure. Growth doesn't count as self-limited where a longer dose of the precursor, or of a co-reactant with Al or Zn, was found to raise the deposit steeply, to several layers. All four functionals put every checked deposition from a halide, a carbonyl or RuO4 too far uphill, by about half of its enthalpy's mean size, so a lack of growth, or etching, may be false even where they agree. This model missed our pass mark against published processes (70% of each outcome right, and temperatures within 50 K, better than guessing their median and 75% in order). So did an earlier version, whose cases guided its changes. It ran at its own doses, on flat faces, and is fitted to no case, but wasn't built blind to any. Growth counted, self-limited or not, at any temperature that the paper tried, unless one foreign solid stayed favoured. The figures are rev-vdW-DF2's. Its new cases are too few for a pass. Of 6 processes that grew the metal, it grew it in 3, but all of those are just old cases with one more dose. In 6 that grew an oxide or a nitride, it grew no metal, but nothing else either. For 7 precursors, its temperatures of decomposition were a mean 219 K from the published ones (42% of the absolute temperature; +162 K with its sign), or 120 K (23%; +40 K) if their carbon can become graphite, against 85 K for guessing their median. Many of the published ones are only upper bounds, and one is disputed. On the old cases, which are no test of the changes, it grew the metal in 19 of the 24 that did (RPBE in 4, and rev-vdW-DF2 in 2 if every adsorbate crowds every other), and wrongly in 3 of the 11 that didn't. It was off by 78 K (16%; +58 K) in 18 lowest reported temperatures of growth, against 47 K for guessing, and by 267 K (50%; +255 K) in 8 of decomposition, or 126 K (24%; +37 K) with graphite, against 86 K. Temperatures outside 50 to 650 °C count as those ends, and without graphite 9 of the 15 precursors didn't decompose below 650 °C. Most of the processes that grew the metal burn the ligands of Ru, Rh or Ir, and none confirms the model's growth from a chloride, or of a silicide or an aluminide. The model also missed our pass mark on published processes for Co, Cu, Ni, Pt, W and four nitrides, with no silicide or aluminide among them. They were listed beforehand, but the model was then changed after runs on closely related cycles, and a few weren't calculated. In rev-vdW-DF2 it grew the metal in 13 of 15 that did (7 if every adsorbate crowds every other, and 4 in RPBE), though two of those were only a Cu precursor's own decomposition. The count stayed at 13 until more of nitrogen's steps were added, which made it 14, but that came after these results had been seen, so the gain is no test. It grew the metal in just 2 of 12 more that had been set aside as poorer tests. It grew a conducting nitride in 2 of 10 that did, and only from 450 °C. Of 28 that gave an oxide, another nitride or nothing, it wrongly grew the conductor in 11 (4 with that crowding), and nothing in 14. With O₂ or O₃ as the only co-reactant, all 12 processes of Co, Cu, Ni and W really gave oxides, but it gave the metal in 7. It was off by a mean 122 K (23% of the absolute temperature; +89 K with its sign) in 11 lowest reported temperatures of growth, most of all on the nitrides, against 79 K for guessing their median. In 11 temperatures of decomposition, many only bounds and none on Cu or Ni, it was off by 264 K (51%; +264 K), or 135 K (26%; +84 K) with graphite, against 66 K. Those figures count as 650 °C the 2 that didn't grow below that, and the 7 that didn't decompose (1 with graphite)."], "members": [{"member": "Al₃Ti(110)", "note": "None up to 923 K in RPBE. Perhaps lower in rev-vdW-DF2, r²SCAN+rVV10 and optB88-vdW. The precursor's carbon has no sink in the model's main runs, so any that stays shuts the face, and limits the growth by assumption. A lack of deposition by the precursor alone, or a window's upper end, is therefore no sign that it's stable. Only bare C atoms and chains become graphite, so any other fragments can jam the face, and delay that by over 100 K.", "rev-vdW-DF2": 323.0, "r²SCAN+rVV10": 323.0, "optB88-vdW": 323.0}, {"member": "γ-TiAl(110)", "note": "None up to 923 K in RPBE. Perhaps lower in rev-vdW-DF2, r²SCAN+rVV10 and optB88-vdW. The precursor's carbon has no sink in the model's main runs, so any that stays shuts the face, and limits the growth by assumption. A lack of deposition by the precursor alone, or a window's upper end, is therefore no sign that it's stable. In the other limit, if its carbon can also become graphite with no barrier, which may be too easy, the precursor alone first goes on depositing at 325 °C in rev-vdW-DF2. Only bare C atoms and chains become graphite, so any other fragments can jam the face, and delay that by over 100 K. Near or below the simulated amounts of C*, DFT's layers rebuild the face or react, so their saturation is unsure, and a real face may go on reacting.", "rev-vdW-DF2": 323.0, "r²SCAN+rVV10": 323.0, "optB88-vdW": 323.0}], "agreement": {"margin": 25.0, "all methods": {"on_each_member's_sign": {"agree": 2, "disagree": 0}, "on_each_pair's_order": {"agree": 0, "disagree": 0, "too_close_to_tell": 1}}, "r²SCAN+rVV10 against rev-vdW-DF2": {"on_each_member's_sign": {"agree": 2, "disagree": 0}, "on_each_pair's_order": {"agree": 0, "disagree": 0, "too_close_to_tell": 1}, "mean_difference": 0.0, "mean_absolute_difference_as_percent_of_the_mean_size": 0.0, "mean_absolute_difference_in_changes_between_members_as_percent_of_their_mean_size": null}, "optB88-vdW against rev-vdW-DF2": {"on_each_member's_sign": {"agree": 2, "disagree": 0}, "on_each_pair's_order": {"agree": 0, "disagree": 0, "too_close_to_tell": 1}, "mean_difference": 0.0, "mean_absolute_difference_as_percent_of_the_mean_size": 0.0, "mean_absolute_difference_in_changes_between_members_as_percent_of_their_mean_size": null}}}, {"quantity": "the lowest temperature at which the precursor by itself goes on depositing if its carbon can also become graphite with no barrier, in K", "methods_and_checks": ["Our own mean-field simulations of thermal ALD on one face of the film, every 25 °C from 50 to 650 °C, with rate constants from plane-wave DFT: rev-vdW-DF2's structures and vibrations, and each functional's single points. Doses are 10 Pa of the precursor for 2 s and 100 Pa of each co-reactant for 10 s. optB88-vdW is close kin to rev-vdW-DF2, and RPBE has no dispersion, which can give a molecule a false barrier to landing. The model has only the film's own surface and buries free carbon only where a quantity says so, so it can miss the decomposition that ends a real window. It assumes that by-products never return, so that an uphill cycle can run, that a dose of Si or B limits itself, and that just one layer of a compound film can react in a cycle, and mixes freely. It also assumes that H and a co-reactant's own species don't crowd the precursor's, though in DFT's layers they do. Many windows rest on that, so a note gives rev-vdW-DF2's value with shared crowding where it differs. Each cycle has its own list of steps, whose choice can change a carbon-bearing precursor's growth hundreds of times, and decide whether there is any. A full layer can jam, since a step's products need their whole size in it, which can give a false lack of growth. Growth can be very sensitive to those sizes: making one residue 7% smaller cut one cycle's a hundredfold, and giving fragments that differ only in H their own sizes, in place of one, moved some onsets by over 200 K, in several functionals alike. Growth counts as the film's where it's near its composition, the precursor doesn't go on depositing with its residues, and no one foreign solid stays favoured, with over one atom a nm² of its foreign elements on the face, through all the doses (in unlimited growth, the precursor's) of the last cycle, or of most of the last ones where they swing. One usually is after some dose, so a real film may be impure. Growth doesn't count as self-limited where a longer dose of the precursor, or of a co-reactant with Al or Zn, was found to raise the deposit steeply, to several layers. All four functionals put every checked deposition from a halide, a carbonyl or RuO4 too far uphill, by about half of its enthalpy's mean size, so a lack of growth, or etching, may be false even where they agree. This model missed our pass mark against published processes (70% of each outcome right, and temperatures within 50 K, better than guessing their median and 75% in order). So did an earlier version, whose cases guided its changes. It ran at its own doses, on flat faces, and is fitted to no case, but wasn't built blind to any. Growth counted, self-limited or not, at any temperature that the paper tried, unless one foreign solid stayed favoured. The figures are rev-vdW-DF2's. Its new cases are too few for a pass. Of 6 processes that grew the metal, it grew it in 3, but all of those are just old cases with one more dose. In 6 that grew an oxide or a nitride, it grew no metal, but nothing else either. For 7 precursors, its temperatures of decomposition were a mean 219 K from the published ones (42% of the absolute temperature; +162 K with its sign), or 120 K (23%; +40 K) if their carbon can become graphite, against 85 K for guessing their median. Many of the published ones are only upper bounds, and one is disputed. On the old cases, which are no test of the changes, it grew the metal in 19 of the 24 that did (RPBE in 4, and rev-vdW-DF2 in 2 if every adsorbate crowds every other), and wrongly in 3 of the 11 that didn't. It was off by 78 K (16%; +58 K) in 18 lowest reported temperatures of growth, against 47 K for guessing, and by 267 K (50%; +255 K) in 8 of decomposition, or 126 K (24%; +37 K) with graphite, against 86 K. Temperatures outside 50 to 650 °C count as those ends, and without graphite 9 of the 15 precursors didn't decompose below 650 °C. Most of the processes that grew the metal burn the ligands of Ru, Rh or Ir, and none confirms the model's growth from a chloride, or of a silicide or an aluminide. The model also missed our pass mark on published processes for Co, Cu, Ni, Pt, W and four nitrides, with no silicide or aluminide among them. They were listed beforehand, but the model was then changed after runs on closely related cycles, and a few weren't calculated. In rev-vdW-DF2 it grew the metal in 13 of 15 that did (7 if every adsorbate crowds every other, and 4 in RPBE), though two of those were only a Cu precursor's own decomposition. The count stayed at 13 until more of nitrogen's steps were added, which made it 14, but that came after these results had been seen, so the gain is no test. It grew the metal in just 2 of 12 more that had been set aside as poorer tests. It grew a conducting nitride in 2 of 10 that did, and only from 450 °C. Of 28 that gave an oxide, another nitride or nothing, it wrongly grew the conductor in 11 (4 with that crowding), and nothing in 14. With O₂ or O₃ as the only co-reactant, all 12 processes of Co, Cu, Ni and W really gave oxides, but it gave the metal in 7. It was off by a mean 122 K (23% of the absolute temperature; +89 K with its sign) in 11 lowest reported temperatures of growth, most of all on the nitrides, against 79 K for guessing their median. In 11 temperatures of decomposition, many only bounds and none on Cu or Ni, it was off by 264 K (51%; +264 K), or 135 K (26%; +84 K) with graphite, against 66 K. Those figures count as 650 °C the 2 that didn't grow below that, and the 7 that didn't decompose (1 with graphite)."], "members": [{"member": "Al₃Ti(110)", "note": "No temperature can be given in RPBE. The precursor's carbon has no sink in the model's main runs, so any that stays shuts the face, and limits the growth by assumption. A lack of deposition by the precursor alone, or a window's upper end, is therefore no sign that it's stable. Only bare C atoms and chains become graphite, so any other fragments can jam the face, and delay that by over 100 K."}, {"member": "γ-TiAl(110)", "note": "No temperature can be given in RPBE. The precursor's carbon has no sink in the model's main runs, so any that stays shuts the face, and limits the growth by assumption. A lack of deposition by the precursor alone, or a window's upper end, is therefore no sign that it's stable. In the other limit, if its carbon can also become graphite with no barrier, which may be too easy, the precursor alone first goes on depositing at 325 °C in rev-vdW-DF2. Only bare C atoms and chains become graphite, so any other fragments can jam the face, and delay that by over 100 K. Near or below the simulated amounts of C*, DFT's layers rebuild the face or react, so their saturation is unsure, and a real face may go on reacting.", "rev-vdW-DF2": 598.0, "optB88-vdW": 598.0}]}, {"quantity": "the width of the film's window of self-limited growth up to 400 °C, in K (25 for each temperature in it)", "methods_and_checks": ["Our own mean-field simulations of thermal ALD on one face of the film, every 25 °C from 50 to 650 °C, with rate constants from plane-wave DFT: rev-vdW-DF2's structures and vibrations, and each functional's single points. Doses are 10 Pa of the precursor for 2 s and 100 Pa of each co-reactant for 10 s. optB88-vdW is close kin to rev-vdW-DF2, and RPBE has no dispersion, which can give a molecule a false barrier to landing. The model has only the film's own surface and buries free carbon only where a quantity says so, so it can miss the decomposition that ends a real window. It assumes that by-products never return, so that an uphill cycle can run, that a dose of Si or B limits itself, and that just one layer of a compound film can react in a cycle, and mixes freely. It also assumes that H and a co-reactant's own species don't crowd the precursor's, though in DFT's layers they do. Many windows rest on that, so a note gives rev-vdW-DF2's value with shared crowding where it differs. Each cycle has its own list of steps, whose choice can change a carbon-bearing precursor's growth hundreds of times, and decide whether there is any. A full layer can jam, since a step's products need their whole size in it, which can give a false lack of growth. Growth can be very sensitive to those sizes: making one residue 7% smaller cut one cycle's a hundredfold, and giving fragments that differ only in H their own sizes, in place of one, moved some onsets by over 200 K, in several functionals alike. Growth counts as the film's where it's near its composition, the precursor doesn't go on depositing with its residues, and no one foreign solid stays favoured, with over one atom a nm² of its foreign elements on the face, through all the doses (in unlimited growth, the precursor's) of the last cycle, or of most of the last ones where they swing. One usually is after some dose, so a real film may be impure. Growth doesn't count as self-limited where a longer dose of the precursor, or of a co-reactant with Al or Zn, was found to raise the deposit steeply, to several layers. All four functionals put every checked deposition from a halide, a carbonyl or RuO4 too far uphill, by about half of its enthalpy's mean size, so a lack of growth, or etching, may be false even where they agree. This model missed our pass mark against published processes (70% of each outcome right, and temperatures within 50 K, better than guessing their median and 75% in order). So did an earlier version, whose cases guided its changes. It ran at its own doses, on flat faces, and is fitted to no case, but wasn't built blind to any. Growth counted, self-limited or not, at any temperature that the paper tried, unless one foreign solid stayed favoured. The figures are rev-vdW-DF2's. Its new cases are too few for a pass. Of 6 processes that grew the metal, it grew it in 3, but all of those are just old cases with one more dose. In 6 that grew an oxide or a nitride, it grew no metal, but nothing else either. For 7 precursors, its temperatures of decomposition were a mean 219 K from the published ones (42% of the absolute temperature; +162 K with its sign), or 120 K (23%; +40 K) if their carbon can become graphite, against 85 K for guessing their median. Many of the published ones are only upper bounds, and one is disputed. On the old cases, which are no test of the changes, it grew the metal in 19 of the 24 that did (RPBE in 4, and rev-vdW-DF2 in 2 if every adsorbate crowds every other), and wrongly in 3 of the 11 that didn't. It was off by 78 K (16%; +58 K) in 18 lowest reported temperatures of growth, against 47 K for guessing, and by 267 K (50%; +255 K) in 8 of decomposition, or 126 K (24%; +37 K) with graphite, against 86 K. Temperatures outside 50 to 650 °C count as those ends, and without graphite 9 of the 15 precursors didn't decompose below 650 °C. Most of the processes that grew the metal burn the ligands of Ru, Rh or Ir, and none confirms the model's growth from a chloride, or of a silicide or an aluminide. The model also missed our pass mark on published processes for Co, Cu, Ni, Pt, W and four nitrides, with no silicide or aluminide among them. They were listed beforehand, but the model was then changed after runs on closely related cycles, and a few weren't calculated. In rev-vdW-DF2 it grew the metal in 13 of 15 that did (7 if every adsorbate crowds every other, and 4 in RPBE), though two of those were only a Cu precursor's own decomposition. The count stayed at 13 until more of nitrogen's steps were added, which made it 14, but that came after these results had been seen, so the gain is no test. It grew the metal in just 2 of 12 more that had been set aside as poorer tests. It grew a conducting nitride in 2 of 10 that did, and only from 450 °C. Of 28 that gave an oxide, another nitride or nothing, it wrongly grew the conductor in 11 (4 with that crowding), and nothing in 14. With O₂ or O₃ as the only co-reactant, all 12 processes of Co, Cu, Ni and W really gave oxides, but it gave the metal in 7. It was off by a mean 122 K (23% of the absolute temperature; +89 K with its sign) in 11 lowest reported temperatures of growth, most of all on the nitrides, against 79 K for guessing their median. In 11 temperatures of decomposition, many only bounds and none on Cu or Ni, it was off by 264 K (51%; +264 K), or 135 K (26%; +84 K) with graphite, against 66 K. Those figures count as 650 °C the 2 that didn't grow below that, and the 7 that didn't decompose (1 with graphite)."], "members": [{"member": "Al₃Ti(110)", "note": "The precursor's carbon has no sink in the model's main runs, so any that stays shuts the face, and limits the growth by assumption. A lack of deposition by the precursor alone, or a window's upper end, is therefore no sign that it's stable. Only bare C atoms and chains become graphite, so any other fragments can jam the face, and delay that by over 100 K. ", "rev-vdW-DF2": 0.0, "r²SCAN+rVV10": 0.0, "optB88-vdW": 0.0, "RPBE": 0.0}, {"member": "γ-TiAl(110)", "note": "The precursor's carbon has no sink in the model's main runs, so any that stays shuts the face, and limits the growth by assumption. A lack of deposition by the precursor alone, or a window's upper end, is therefore no sign that it's stable. In the other limit, if its carbon can also become graphite with no barrier, which may be too easy, the precursor alone first goes on depositing at 325 °C in rev-vdW-DF2. Only bare C atoms and chains become graphite, so any other fragments can jam the face, and delay that by over 100 K. Near or below the simulated amounts of C*, DFT's layers rebuild the face or react, so their saturation is unsure, and a real face may go on reacting.", "rev-vdW-DF2": 0.0, "r²SCAN+rVV10": 0.0, "optB88-vdW": 0.0, "RPBE": 0.0}], "agreement": {"margin": 25.0, "all methods but RPBE": {"on_each_member's_sign": {"agree": 0, "disagree": 0, "too_close_to_tell": 2}, "on_each_pair's_order": {"agree": 0, "disagree": 0, "too_close_to_tell": 1}}, "all methods": {"on_each_member's_sign": {"agree": 0, "disagree": 0, "too_close_to_tell": 2}, "on_each_pair's_order": {"agree": 0, "disagree": 0, "too_close_to_tell": 1}}, "r²SCAN+rVV10 against rev-vdW-DF2": {"on_each_member's_sign": {"agree": 0, "disagree": 0, "too_close_to_tell": 2}, "on_each_pair's_order": {"agree": 0, "disagree": 0, "too_close_to_tell": 1}, "mean_difference": 0.0, "mean_absolute_difference_as_percent_of_the_mean_size": null, "mean_absolute_difference_in_changes_between_members_as_percent_of_their_mean_size": null}, "optB88-vdW against rev-vdW-DF2": {"on_each_member's_sign": {"agree": 0, "disagree": 0, "too_close_to_tell": 2}, "on_each_pair's_order": {"agree": 0, "disagree": 0, "too_close_to_tell": 1}, "mean_difference": 0.0, "mean_absolute_difference_as_percent_of_the_mean_size": null, "mean_absolute_difference_in_changes_between_members_as_percent_of_their_mean_size": null}, "RPBE against rev-vdW-DF2": {"on_each_member's_sign": {"agree": 0, "disagree": 0, "too_close_to_tell": 2}, "on_each_pair's_order": {"agree": 0, "disagree": 0, "too_close_to_tell": 1}, "mean_difference": 0.0, "mean_absolute_difference_as_percent_of_the_mean_size": null, "mean_absolute_difference_in_changes_between_members_as_percent_of_their_mean_size": null}}}]}